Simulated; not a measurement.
{"formula": "CaIrIn", "space_group": "Pnma", "property": "Bader charges", "method": {"name": "r²SCAN, with Bader's analysis of the density", "program": "our DFT code", "known_error": "In our tests on over 100 crystals, our DFT code's and VASP's mean charges of an element differed by 0.01 e in the median, and by about 0.3 e at most, in perchlorates, where our DFT code's match a calculation with all the electrons."}, "notes": ["A Bader charge is not an oxidation state: in a salt it's usually smaller, and in an alloy it also counts how the atoms share the space.", "Our own script averages the atoms' charges, and gives any maximum of the density on a bond between two like atoms of a non-metal or metalloid to those atoms.", "Electrons between the atoms, as in an electride, count as an atom's unless the density has a maximum there.", "The values leave out spin–orbit coupling."], "values": {"mean_charges_e": {"Ca": 1.37, "Ir": -1.67, "In": 0.3}, "mean_basin_volumes_Å3": {"Ca": 13.7, "Ir": 30.7, "In": 21.1}}, "structure": {"cell": {"a": 7.298, "b": 4.342, "c": 8.257}, "sites": [["Ca", "4c", 0.0242, 0.25, 0.1759], ["Ir", "4c", 0.2768, 0.25, 0.8793], ["In", "4c", 0.1517, 0.25, 0.5687]], "relaxed_in": "r²SCAN", "starting_structure": "a guess, made by putting other elements into another crystal's structure, and relaxing or resizing it with learned potentials"}, "ground_state": {"method": "r²SCAN", "program": "our DFT code", "energy_above_hull_meV_per_atom": 39, "magnetic_order": "none"}, "run_times": {"this_property": ["Our DFT code, r²SCAN single point with Bader charges (12 atoms, 360 k-points): 12 s on 16 vCPUs (AMD EPYC)."]}}